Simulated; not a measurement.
{"material": "R-3m Pt₃Te₄(0001) on Pnma SrCO₃(001)", "family": "metals on semiconductors and insulators", "design": {"substrate": "SrCO3", "film": "Pt3Te4", "fit": 1}, "method": "One abrupt interface between two stoichiometric slabs in vacuum, at 0 K, with the film strained to the substrate. Indices are on the axes of each space group's standard setting. Each crystal was relaxed beforehand in r²SCAN+rVV10 in VASP. The learned potential PET-MAD ranked its faces and endings, and with D3 chose the arrangement, and but for magnetic metals and some other magnets set the film's thinning and inner displacements and each slab's far face, which DFT holds as they are. r²SCAN+rVV10 in our DFT code (PAW, 480 eV, dipole correction) relaxed up to 6 Å on each side of the interface, and the same atoms of each slab alone, for up to three pairs of endings. The values are those of the pair with the highest work of separation less the cost of its two cuts, which is the potential's less what the bare slabs gain in DFT. Band edges are those of the unstrained bulk crystals in HSE06, plus any spin–orbit shift from r²SCAN in VASP, lined up by the atoms' potentials in each slab's middle, and followed to the interface along any field there.", "check_against_measurements": {"summary": "The barriers were compared with published measurements on 249 pairs, whatever face was measured and with a pair's two barriers related by its measured gap, and were 0.45 eV off for electrons and 0.53 for holes (root mean square), with the largest misses on wide gaps. Their differences between two substrates under one metal beat predicting none, though for electrons only narrowly without the gaps of over 5 eV, but those between two metals on one substrate didn't: they were 0.44 eV off against 0.38, though 70% of those measured at 0.2 eV or more had the right sign. The works were compared with those of 62 pairs, mostly from liquid drops on ceramics or glass and then raised by 28% (the median by which the solid metals' calculated surface energies exceed their liquids' measured surface tensions), and were 0.76 J/m² too high on average, most of all on nitrides, SiC and diamond, and their differences were worse than predicting none (1.04 against 0.54 J/m²). The dipole is unchecked. Where two metals' barriers were calculated to differ by 0.65 eV or more, the measured difference was typically a third of that, so a ranking of metals is the calculation's, and may not hold in real contacts. The 25 electron barriers that were calculated at 0.6 eV or less, with 1.5 eV or more for holes, were 0.5 eV too low on average. About a fifth of the library was added after this comparison: most of its magnets, ordered alloys and semimetals, every crystal of over 24 atoms, and those with Pr, Nd or a noble gas. Eleven electron barriers with those metals, seven of them Cr's, were then 0.77 eV off, or 0.43 without Cr on BN, which was 2.2 eV too low. Three more were stopped unfinished.", "properties": {"electron barrier": {"bar": "missed, with an error in a change of substrate of 0.63 eV, against a bar of 0.40 and 1.31 for predicting no change", "least_change_taken_as_resolved": "0.65 eV"}, "hole barrier": {"bar": "missed, with an error in a change of substrate of 0.80 eV, against a bar of 0.40 and 1.71 for predicting no change", "least_change_taken_as_resolved": "0.8 eV"}}, "failed": {"a barrier's change between two metals on one substrate": "an error of 0.44 eV, against a bar of 0.40 and 0.38 for predicting no change", "work of separation": "an error in a change of 1.04 J/m², against a bar of 0.45 and 0.54 for predicting no change"}}, "known_limit": "Against measurements of liquid metals on crystals with a gap, this method's works of separation did worse than predicting no change. They are those of ideal, clean faces, and can be many times the measured ones, above all on diamond, SiC and nitrides.", "warnings": ["Nothing tests how far the two crystals would react in time, or whether this interface could be grown. Other faces, endings or oxygen contents can give very different values."], "substrate": {"formula": "SrCO3", "space_group": "Pnma", "lattice_lengths_A": [5.914, 5.107, 8.407], "face": "(001)", "cells_in_the_ending": 1, "outer_planes_before_relaxing": "SrO, O₂ at 0.8 Å, C₂ at 1.4 Å, O₂ at 2.0 Å", "on_the_relaxed_bare_face": "each element's outermost atom lies at a depth of 0.0 Å for O, 0.2 Å for Sr and 1.3 Å for C", "hse06_gap_eV": 6.4, "r2scan_rvv10_gap_without_spin_orbit_coupling_eV": 5.05, "spin_orbit_coupling_included": true, "bare_ionisation_energy_eV": 5.79, "bare_electron_affinity_eV": -0.61}, "film": {"formula": "Pt3Te4", "space_group": "R-3m", "lattice_lengths_A": [3.997, 3.997, 36.232], "face": "(0001)", "cells_in_the_ending": 1, "outer_planes_before_relaxing": "Te, Pt at 1.2 Å, Pt at 2.7 Å", "on_the_relaxed_bare_face": "each element's outermost atom lies at a depth of 0.0 Å for Te and 1.3 Å for Pt", "note": "The lattice lengths are the unstrained crystal's, and the bare levels the strained film's.", "bare_work_function_eV": 4.75}, "fit": "9 cells of Pt₃Te₄(0001) on 4 of SrCO₃(001), with [11-20] along [1-20], in 120.8 Å² and 263 atoms; the film is strained by −1.4% and −1.6% in the plane and +2.4% along its normal", "values": {"electron_barrier_eV": 4.9, "hole_barrier_eV": 1.5, "work_of_separation_J_per_m2": 0.29, "shortest_distance_across_A": 3.22, "interface_dipole_eV": 0.45}, "standard_errors": {}, "definitions": {"electron_barrier_eV": "The substrate's conduction edge less the Fermi level.", "hole_barrier_eV": "The Fermi level less the substrate's valence edge.", "work_of_separation_J_per_m2": "The energy to part the interface into two relaxed slabs, with the film still strained.", "shortest_distance_across_A": "The shortest distance between an atom of the substrate and one of the film.", "interface_dipole_eV": "How far joining raises the film's levels against the substrate's, from where a common vacuum level puts them."}, "search": ["the learned potential PET-MAD, with D3's dispersion, relaxed 32 placings of 2 pairs of endings, and has a work of separation of 0.34 J/m² for this one", "SrCO₃ ends, before relaxing and in one cell of its face, in SrO, O₂ at 0.8 Å, C₂ at 1.4 Å, O₂ at 2.0 Å", "Pt₃Te₄ ends, before relaxing and in one cell of its face, in Te, Pt at 1.2 Å, Pt at 2.7 Å"], "other_endings": ["in the same DFT with Pt₃Te₄ ending in Te, Pt at 1.4 Å, Te at 2.8 Å, which ranks 0.02 J/m² behind: electron barrier 4.83 eV, hole barrier 1.57 eV, dipole +0.42 eV and work of separation 0.26 J/m², with a bare work function of 4.64 eV for Pt₃Te₄ and Te–O nearest across (its joined cell's furthest atom, of Sr, moved 0.34 Å)"], "bonding": "shortest distance across 3.22 Å (Te–O, the film's atom first); contacts within 1.17 times their covalent radii and 0.7 Å of both atoms' shortest: Te–Sr 4.1 per nm² at 3.34–3.68 Å", "structure": {"cell_A": [[10.215, 5.914, 0.0], [-10.215, 5.914, 0.0], [0.0, 0.0, 46.08]], "symbols": "Sr O O O C C O O O Sr Sr O O O C C O O O Sr Sr O O O C C O O O Sr Sr O O O C C O O O Sr Sr O O O C C O O O Sr Sr O O O C C O O O Sr Sr O O O C C O O O Sr Sr O O O C C O O O Sr Sr O O O C C O O O Sr Sr O O O C C O O O Sr Sr O O O C C O O O Sr Sr O O O C C O O O Sr Sr O O O C C O O O Sr Sr O O O C C O O O Sr Sr O O O C C O O O Sr Sr O O O C C O O O Sr Sr O O O C C O O O Sr Sr O O O C C O O O Sr Sr O O O C C O O O Sr Sr O O O C C O O O Sr Te Pt Te Te Pt Pt Te Te Pt Te Te Pt Pt Te Te Pt Te Te Pt Pt Te Te Pt Te Te Pt Pt Te Te Pt Te Te Pt Pt Te Te Pt Te Te Pt Pt Te Te Pt Te Te Pt Pt Te Te Pt Te Te Pt Pt Te Te Pt Te Te Pt Pt Te", "substrate_atoms": 200, "positions_from_the_learned_potential_A": [[-3.83, 7.52, 7.21], [-1.28, 6.67, 6.97], [-0.15, 9.38, 7.82], [-2.4, 9.39, 7.82], [-1.28, 6.48, 8.23], [-1.28, 9.4, 8.44], [-0.17, 6.42, 8.89], [-2.39, 6.43, 8.9], [-1.28, 9.48, 9.73], [6.38, 4.47, 9.78], [-1.28, 7.36, 11.17], [-3.83, 8.27, 11.2], [5.27, 5.39, 11.98], [7.5, 5.39, 11.98], [-3.83, 8.35, 12.49], [6.38, 5.39, 12.63], [-4.95, 8.34, 13.14], [-2.71, 8.34, 13.14], [6.38, 5.33, 13.92], [-1.28, 10.31, 13.96], [-3.83, 7.43, 15.37], [-1.28, 6.5, 15.4], [-0.16, 9.4, 16.19], [-2.4, 9.4, 16.19], [-1.28, 6.44, 16.69], [-1.28, 9.4, 16.84], [-0.16, 6.44, 17.34], [-2.4, 6.44, 17.34], [-1.28, 9.46, 18.13], [6.38, 4.48, 18.16], [-1.28, 7.35, 19.57], [-3.83, 8.28, 19.6], [5.27, 5.39, 20.39], [7.5, 5.39, 20.39], [-3.83, 8.35, 20.89], [6.38, 5.39, 21.04], [-4.95, 8.34, 21.54], [-2.71, 8.34, 21.54], [6.38, 5.32, 22.32], [-1.28, 10.32, 22.39], [-3.84, 7.43, 23.78], [-1.29, 6.54, 23.78], [-0.17, 9.39, 24.61], [-2.39, 9.4, 24.64], [-1.28, 6.45, 25.08], [-1.27, 9.42, 25.29], [-0.16, 6.44, 25.69], [-2.41, 6.42, 25.7], [-1.25, 9.54, 26.55], [6.37, 4.55, 26.41], [1.28, 1.6, 7.21], [-6.39, 6.67, 6.97], [4.95, 3.47, 7.82], [2.71, 3.47, 7.82], [-6.38, 6.48, 8.23], [3.83, 3.49, 8.44], [-5.27, 6.42, 8.89], [-7.49, 6.43, 8.9], [3.83, 3.57, 9.73], [1.28, 4.47, 9.78], [-6.38, 7.36, 11.17], [1.28, 2.36, 11.2], [0.16, 5.39, 11.98], [2.4, 5.39, 11.98], [1.28, 2.43, 12.49], [1.28, 5.39, 12.63], [0.16, 2.43, 13.14], [2.4, 2.43, 13.14], [1.28, 5.33, 13.92], [3.83, 4.4, 13.96], [1.28, 1.52, 15.37], [-6.38, 6.5, 15.4], [4.95, 3.48, 16.19], [2.71, 3.48, 16.19], [-6.38, 6.44, 16.69], [3.83, 3.48, 16.84], [-5.27, 6.44, 17.34], [-7.5, 6.44, 17.34], [3.83, 3.54, 18.13], [1.28, 4.48, 18.16], [-6.38, 7.35, 19.57], [1.28, 2.37, 19.6], [0.16, 5.39, 20.39], [2.4, 5.39, 20.39], [1.28, 2.43, 20.89], [1.28, 5.39, 21.04], [0.16, 2.43, 21.54], [2.4, 2.43, 21.54], [1.28, 5.32, 22.32], [3.83, 4.4, 22.37], [1.27, 1.49, 23.78], [-6.38, 6.52, 23.81], [4.96, 3.47, 24.63], [2.74, 3.46, 24.58], [-6.38, 6.43, 25.11], [3.83, 3.52, 25.27], [-5.26, 6.4, 25.73], [-7.5, 6.41, 25.73], [3.8, 3.71, 26.53], [1.27, 4.57, 26.26], [1.28, 7.52, 7.21], [3.83, 6.67, 6.97], [-5.26, 3.47, 7.82], [2.71, 9.39, 7.82], [3.83, 6.48, 8.23], [3.83, 9.4, 8.44], [4.94, 6.42, 8.89], [2.72, 6.43, 8.9], [3.83, 9.48, 9.73], [1.28, 10.39, 9.78], [3.83, 7.36, 11.17], [1.28, 8.27, 11.2], [0.16, 11.3, 11.98], [-7.82, 5.39, 11.98], [1.28, 8.35, 12.49], [-8.94, 5.39, 12.63], [0.16, 8.34, 13.14], [2.4, 8.34, 13.14], [-8.94, 5.33, 13.92], [-6.38, 4.4, 13.96], [1.28, 7.43, 15.37], [3.83, 6.5, 15.4], [-5.27, 3.48, 16.19], [2.71, 9.4, 16.19], [3.83, 6.44, 16.69], [3.83, 9.4, 16.84], [4.95, 6.44, 17.34], [2.71, 6.44, 17.34], [3.83, 9.46, 18.13], [1.28, 10.39, 18.16], [3.83, 7.35, 19.57], [1.28, 8.28, 19.6], [0.16, 11.3, 20.39], [-7.82, 5.39, 20.39], [1.28, 8.35, 20.89], [-8.94, 5.39, 21.04], [0.16, 8.34, 21.54], [2.4, 8.34, 21.54], [-8.94, 5.32, 22.32], [-6.38, 4.4, 22.38], [1.27, 7.45, 23.76], [3.84, 6.53, 23.78], [-5.27, 3.47, 24.63], [2.72, 9.4, 24.6], [3.84, 6.45, 25.07], [3.83, 9.41, 25.28], [4.96, 6.41, 25.7], [2.71, 6.44, 25.68], [3.81, 9.54, 26.54], [1.28, 10.44, 26.4], [6.38, 7.52, 7.21], [-1.28, 0.75, 6.97], [-0.15, 3.47, 7.82], [-2.4, 3.47, 7.82], [8.94, 6.48, 8.23], [-1.28, 3.49, 8.44], [-0.17, 0.5, 8.89], [7.83, 6.43, 8.9], [-1.28, 3.57, 9.73], [-3.83, 4.47, 9.78], [-1.28, 1.45, 11.17], [-3.83, 2.36, 11.2], [-4.95, 5.39, 11.98], [-2.71, 5.39, 11.98], [-3.83, 2.43, 12.49], [-3.83, 5.39, 12.63], [5.27, 8.34, 13.14], [-2.71, 2.43, 13.14], [-3.83, 5.33, 13.92], [-1.28, 4.4, 13.96], [6.38, 7.43, 15.37], [8.94, 6.5, 15.4], [-0.16, 3.48, 16.19], [-2.4, 3.48, 16.19], [8.94, 6.44, 16.69], [-1.28, 3.48, 16.84], [-0.16, 0.53, 17.34], [7.82, 6.44, 17.34], [-1.28, 3.54, 18.13], [-3.83, 4.48, 18.16], [-1.28, 1.44, 19.57], [-3.83, 2.37, 19.6], [-4.95, 5.39, 20.39], [-2.71, 5.39, 20.39], [-3.83, 2.43, 20.89], [-3.83, 5.39, 21.04], [5.27, 8.34, 21.54], [-2.71, 2.43, 21.54], [-3.83, 5.32, 22.32], [-1.28, 4.4, 22.37], [6.39, 7.42, 23.78], [8.93, 6.52, 23.82], [-0.18, 3.45, 24.58], [-2.4, 3.48, 24.62], [8.94, 6.43, 25.12], [-1.28, 3.52, 25.27], [-0.16, 0.48, 25.73], [7.81, 6.41, 25.74], [-1.25, 3.71, 26.52], [-3.82, 4.55, 26.39], [-5.53, 8.46, 39.11], [-6.66, 6.48, 37.67], [-4.39, 6.49, 36.25], [-5.52, 8.46, 33.5], [-6.65, 6.48, 32.23], [2.45, 2.52, 30.74], [-5.48, 8.44, 29.49], [-2.13, 10.43, 39.11], [-3.26, 8.46, 37.67], [-0.98, 8.46, 36.25], [-2.09, 10.44, 33.51], [-3.24, 8.47, 32.24], [5.81, 4.52, 30.74], [-2.12, 10.45, 29.52], [-8.94, 6.48, 39.11], [0.15, 10.43, 37.67], [-7.79, 4.51, 36.25], [-8.92, 6.48, 33.5], [0.17, 10.43, 32.21], [-0.97, 0.59, 30.74], [-8.92, 6.49, 29.48], [-2.13, 6.48, 39.11], [-3.26, 4.51, 37.67], [-0.98, 4.51, 36.25], [-2.12, 6.49, 33.5], [-3.25, 4.5, 32.25], [-4.36, 6.5, 30.78], [-2.11, 6.48, 29.46], [1.28, 8.46, 39.11], [0.15, 6.48, 37.67], [2.42, 6.49, 36.25], [1.28, 8.46, 33.5], [0.15, 6.49, 32.22], [-0.98, 8.45, 30.72], [1.29, 8.46, 29.47], [-5.53, 4.51, 39.11], [3.55, 8.46, 37.67], [-4.39, 2.54, 36.25], [-5.52, 4.51, 33.52], [3.56, 8.46, 32.23], [-7.78, 4.52, 30.73], [-5.48, 4.53, 29.53], [1.28, 4.51, 39.11], [0.15, 2.54, 37.67], [2.42, 2.54, 36.25], [1.28, 4.52, 33.51], [0.17, 2.54, 32.23], [-1.0, 4.51, 30.75], [1.29, 4.51, 29.57], [4.68, 6.48, 39.11], [3.55, 4.51, 37.67], [5.83, 4.51, 36.25], [4.69, 6.48, 33.5], [3.55, 4.52, 32.23], [2.44, 6.51, 30.74], [4.71, 6.49, 29.47], [-2.13, 2.54, 39.11], [6.96, 6.48, 37.67], [-0.98, 0.57, 36.25], [-2.11, 2.53, 33.51], [6.97, 6.48, 32.23], [5.84, 8.44, 30.76], [-2.12, 2.54, 29.48]], "relaxed_positions_A": [[-3.83, 7.52, 7.21], [-1.28, 6.67, 6.97], [-0.15, 9.38, 7.82], [-2.4, 9.39, 7.82], [-1.28, 6.48, 8.23], [-1.28, 9.4, 8.44], [-0.17, 6.42, 8.89], [-2.39, 6.43, 8.9], [-1.28, 9.48, 9.73], [6.38, 4.47, 9.78], [-1.28, 7.36, 11.17], [-3.83, 8.27, 11.2], [5.27, 5.39, 11.98], [7.5, 5.39, 11.98], [-3.83, 8.35, 12.49], [6.38, 5.39, 12.63], [-4.95, 8.34, 13.14], [-2.71, 8.34, 13.14], [6.38, 5.33, 13.92], [-1.28, 10.31, 13.96], [-3.83, 7.43, 15.37], [-1.28, 6.5, 15.4], [-0.16, 9.4, 16.19], [-2.4, 9.4, 16.19], [-1.28, 6.44, 16.69], [-1.28, 9.4, 16.84], [-0.16, 6.44, 17.34], [-2.4, 6.44, 17.34], [-1.28, 9.46, 18.13], [6.38, 4.48, 18.16], [-1.28, 7.35, 19.57], [-3.83, 8.28, 19.6], [5.27, 5.39, 20.39], [7.5, 5.39, 20.39], [-3.83, 8.35, 20.89], [6.38, 5.39, 21.04], [-4.95, 8.34, 21.54], [-2.71, 8.34, 21.54], [6.38, 5.32, 22.32], [-1.28, 10.32, 22.38], [-3.84, 7.43, 23.76], [-1.28, 6.53, 23.79], [-0.17, 9.4, 24.6], [-2.39, 9.39, 24.62], [-1.28, 6.46, 25.09], [-1.27, 9.42, 25.27], [-0.16, 6.46, 25.71], [-2.41, 6.42, 25.7], [-1.26, 9.55, 26.54], [6.38, 4.55, 26.36], [1.28, 1.6, 7.21], [-6.39, 6.67, 6.97], [4.95, 3.47, 7.82], [2.71, 3.47, 7.82], [-6.38, 6.48, 8.23], [3.83, 3.49, 8.44], [-5.27, 6.42, 8.89], [-7.49, 6.43, 8.9], [3.83, 3.57, 9.73], [1.28, 4.47, 9.78], [-6.38, 7.36, 11.17], [1.28, 2.36, 11.2], [0.16, 5.39, 11.98], [2.4, 5.39, 11.98], [1.28, 2.43, 12.49], [1.28, 5.39, 12.63], [0.16, 2.43, 13.14], [2.4, 2.43, 13.14], [1.28, 5.33, 13.92], [3.83, 4.4, 13.96], [1.28, 1.52, 15.37], [-6.38, 6.5, 15.4], [4.95, 3.48, 16.19], [2.71, 3.48, 16.19], [-6.38, 6.44, 16.69], [3.83, 3.48, 16.84], [-5.27, 6.44, 17.34], [-7.5, 6.44, 17.34], [3.83, 3.54, 18.13], [1.28, 4.48, 18.16], [-6.38, 7.35, 19.57], [1.28, 2.37, 19.6], [0.16, 5.39, 20.39], [2.4, 5.39, 20.39], [1.28, 2.43, 20.89], [1.28, 5.39, 21.04], [0.16, 2.43, 21.54], [2.4, 2.43, 21.54], [1.28, 5.32, 22.32], [3.83, 4.4, 22.37], [1.28, 1.49, 23.77], [-6.38, 6.51, 23.83], [4.95, 3.47, 24.62], [2.73, 3.45, 24.58], [-6.38, 6.44, 25.13], [3.83, 3.52, 25.27], [-5.26, 6.43, 25.75], [-7.51, 6.42, 25.74], [3.8, 3.71, 26.53], [1.28, 4.57, 26.25], [1.28, 7.52, 7.21], [3.83, 6.67, 6.97], [-5.26, 3.47, 7.82], [2.71, 9.39, 7.82], [3.83, 6.48, 8.23], [3.83, 9.4, 8.44], [4.94, 6.42, 8.89], [2.72, 6.43, 8.9], [3.83, 9.48, 9.73], [1.28, 10.39, 9.78], [3.83, 7.36, 11.17], [1.28, 8.27, 11.2], [0.16, 11.3, 11.98], [-7.82, 5.39, 11.98], [1.28, 8.35, 12.49], [-8.94, 5.39, 12.63], [0.16, 8.34, 13.14], [2.4, 8.34, 13.14], [-8.94, 5.33, 13.92], [-6.38, 4.4, 13.96], [1.28, 7.43, 15.37], [3.83, 6.5, 15.4], [-5.27, 3.48, 16.19], [2.71, 9.4, 16.19], [3.83, 6.44, 16.69], [3.83, 9.4, 16.84], [4.95, 6.44, 17.34], [2.71, 6.44, 17.34], [3.83, 9.46, 18.13], [1.28, 10.39, 18.16], [3.83, 7.35, 19.57], [1.28, 8.28, 19.6], [0.16, 11.3, 20.39], [-7.82, 5.39, 20.39], [1.28, 8.35, 20.89], [-8.94, 5.39, 21.04], [0.16, 8.34, 21.54], [2.4, 8.34, 21.54], [-8.94, 5.32, 22.32], [-6.38, 4.4, 22.37], [1.28, 7.45, 23.75], [3.83, 6.52, 23.79], [-5.27, 3.47, 24.62], [2.72, 9.39, 24.6], [3.84, 6.46, 25.09], [3.83, 9.41, 25.27], [4.96, 6.42, 25.7], [2.71, 6.46, 25.71], [3.82, 9.55, 26.54], [1.28, 10.44, 26.36], [6.38, 7.52, 7.21], [-1.28, 0.75, 6.97], [-0.15, 3.47, 7.82], [-2.4, 3.47, 7.82], [8.94, 6.48, 8.23], [-1.28, 3.49, 8.44], [-0.17, 0.5, 8.89], [7.83, 6.43, 8.9], [-1.28, 3.57, 9.73], [-3.83, 4.47, 9.78], [-1.28, 1.45, 11.17], [-3.83, 2.36, 11.2], [-4.95, 5.39, 11.98], [-2.71, 5.39, 11.98], [-3.83, 2.43, 12.49], [-3.83, 5.39, 12.63], [5.27, 8.34, 13.14], [-2.71, 2.43, 13.14], [-3.83, 5.33, 13.92], [-1.28, 4.4, 13.96], [6.38, 7.43, 15.37], [8.94, 6.5, 15.4], [-0.16, 3.48, 16.19], [-2.4, 3.48, 16.19], [8.94, 6.44, 16.69], [-1.28, 3.48, 16.84], [-0.16, 0.53, 17.34], [7.82, 6.44, 17.34], [-1.28, 3.54, 18.13], [-3.83, 4.48, 18.16], [-1.28, 1.44, 19.57], [-3.83, 2.37, 19.6], [-4.95, 5.39, 20.39], [-2.71, 5.39, 20.39], [-3.83, 2.43, 20.89], [-3.83, 5.39, 21.04], [5.27, 8.34, 21.54], [-2.71, 2.43, 21.54], [-3.83, 5.32, 22.32], [-1.28, 4.4, 22.36], [6.39, 7.42, 23.76], [8.93, 6.51, 23.83], [-0.18, 3.45, 24.57], [-2.4, 3.47, 24.61], [8.94, 6.44, 25.13], [-1.28, 3.52, 25.26], [-0.15, 0.5, 25.74], [7.81, 6.43, 25.76], [-1.25, 3.71, 26.52], [-3.83, 4.55, 26.35], [-5.51, 8.46, 39.05], [-6.64, 6.48, 37.61], [-4.37, 6.49, 36.19], [-5.51, 8.46, 33.49], [-6.63, 6.47, 32.24], [2.45, 2.52, 30.75], [-5.51, 8.43, 29.46], [-2.1, 10.43, 39.05], [-3.24, 8.46, 37.61], [-0.96, 8.46, 36.19], [-2.1, 10.43, 33.5], [-3.23, 8.48, 32.23], [5.81, 4.52, 30.72], [-2.11, 10.44, 29.52], [-8.91, 6.48, 39.05], [0.17, 10.43, 37.61], [-7.77, 4.51, 36.19], [-8.91, 6.48, 33.48], [0.16, 10.43, 32.21], [-0.97, 0.59, 30.74], [-8.93, 6.49, 29.47], [-2.1, 6.48, 39.05], [-3.24, 4.51, 37.61], [-0.96, 4.51, 36.19], [-2.12, 6.49, 33.47], [-3.25, 4.5, 32.24], [-4.36, 6.5, 30.76], [-2.11, 6.47, 29.44], [1.3, 8.46, 39.05], [0.17, 6.48, 37.61], [2.44, 6.49, 36.19], [1.29, 8.46, 33.47], [0.17, 6.48, 32.22], [-0.98, 8.44, 30.73], [1.28, 8.45, 29.45], [-5.51, 4.51, 39.05], [3.57, 8.46, 37.61], [-4.37, 2.54, 36.19], [-5.51, 4.51, 33.53], [3.58, 8.47, 32.24], [-7.8, 4.51, 30.73], [-5.5, 4.53, 29.53], [1.3, 4.51, 39.05], [0.17, 2.54, 37.61], [2.44, 2.54, 36.19], [1.3, 4.52, 33.51], [0.18, 2.55, 32.24], [-1.01, 4.51, 30.76], [1.28, 4.51, 29.59], [4.71, 6.48, 39.05], [3.57, 4.51, 37.61], [5.85, 4.51, 36.19], [4.7, 6.48, 33.48], [3.56, 4.52, 32.23], [2.44, 6.51, 30.75], [4.69, 6.49, 29.44], [-2.1, 2.54, 39.05], [6.98, 6.48, 37.61], [-0.96, 0.57, 36.19], [-2.11, 2.53, 33.48], [6.98, 6.47, 32.22], [5.83, 8.44, 30.74], [-2.13, 2.54, 29.46]], "largest_force_eV_per_A": 0.033}, "run_times": ["structure search with the learned potential PET-MAD and D3 (263 atoms): 1,015 s on 16 vCPUs (AMD EPYC).", "r²SCAN+rVV10 potentials and edges of a bulk crystal in our DFT code (20 atoms): 7 s on 16 vCPUs (AMD EPYC).", "HSE06 band edges of a bulk crystal in our DFT code (20 atoms): 9 s on 16 vCPUs (AMD EPYC).", "r²SCAN+rVV10 relaxation of a slab in our DFT code, 5 runs (63 to 263 atoms): 59 to 1,135 s each on 16 vCPUs (AMD EPYC).", "r²SCAN+rVV10 single point of a slab in our DFT code, 2 runs (263 atoms): 570 to 872 s each on 60 vCPUs (Intel Xeon).", "r²SCAN+rVV10 single point of a slab in our DFT code, 3 runs (63 to 200 atoms): 134 to 665 s each on 16 vCPUs (AMD EPYC, Intel Xeon)."]}